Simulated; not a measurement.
{"material": "amorphous Ge₂₁Se₆₃.₂Te₁₅.₈", "family": "chalcogenide glasses", "design": {"Ge": 21, "As": 0, "Sb": 0, "Si": 0, "Ga": 0, "chalcogens": {"Se": 80, "Te": 20}}, "nominal_atomic_percent": {"Ge": 21, "Se": 63.2, "Te": 15.8}, "method": "One small cell of this glass, which a learned potential quenched from the melt. r²SCAN-D3 in the DFT code relaxed the atoms without spin, in a cell whose volume the potential had set, and HSE06 was run on the result. A gap lies between a cell's highest filled and lowest empty levels at Γ. The gap without tail states leaves about four orbitals per hundred atoms out of each band. The formation energy is from the elements' crystals, with no correction. The quench is many orders of magnitude faster than any real melt's, and the glass has no hydrogen or pores, so a deposited film may be denser or lighter. This composition may crystallise or unmix when it is really melted. In tests r²SCAN-D3 lowered the potential's resting cells by 20 to 75 meV/atom, so the potential's structures are approximate.", "check_against_measurements": "None of these values has been checked against measurements.", "atoms_in_the_cell": {"Ge": 17, "Se": 51, "Te": 12}, "shows_crystalline_order": false, "formation_energy_ev_per_atom": -0.101, "r2scan_gap_ev": 0.832, "r2scan_gap_without_tail_states_ev": 1.49, "hse06_gap_ev": 1.265, "hse06_gap_without_tail_states_ev": 1.982, "relaxation": {"converged": true, "steps": 26, "energy_change_ev": -2.819, "largest_force_left_ev_per_angstrom": 0.054}, "structure_from_the_learned_potential": {"cubic_cell_side_angstrom": 13.839, "positions_angstrom": {"Ge": [[0.071, 6.067, 0.362], [11.313, 0.65, 1.336], [2.751, 4.053, 12.803], [13.188, 12.43, 9.526], [4.957, 0.602, 3.372], [8.366, 4.673, 11.12], [5.55, 4.241, 4.073], [13.196, 9.61, 1.333], [9.344, 7.982, 6.244], [7.237, 10.826, 6.808], [8.463, 2.033, 2.803], [4.465, 9.793, 13.585], [5.592, 6.284, 12.903], [9.366, 1.923, 10.097], [10.022, 12.978, 7.958], [11.594, 7.504, 3.543], [5.856, 7.581, 5.541]], "Se": [[7.161, 0.059, 2.703], [11.068, 9.07, 0.457], [3.844, 5.524, 0.485], [7.708, 6.281, 6.276], [8.329, 6.734, 9.933], [11.384, 7.029, 7.019], [4.743, 13.822, 5.676], [2.787, 13.615, 10.373], [2.922, 1.886, 13.716], [12.758, 0.74, 10.339], [1.082, 5.066, 2.268], [1.665, 12.189, 8.902], [12.074, 11.899, 7.496], [7.764, 4.251, 3.216], [4.853, 6.494, 3.665], [3.895, 3.988, 10.699], [11.133, 13.697, 3.582], [8.557, 12.669, 6.072], [9.485, 1.985, 0.651], [4.134, 2.778, 2.826], [10.404, 1.486, 8.02], [12.679, 10.749, 11.175], [13.647, 11.938, 1.106], [1.663, 5.666, 5.654], [8.801, 9.509, 7.994], [2.923, 11.04, 5.665], [13.273, 8.911, 9.825], [0.478, 4.687, 12.301], [7.263, 2.994, 9.846], [9.739, 8.906, 4.093], [0.855, 11.781, 4.883], [3.525, 12.895, 2.186], [7.482, 4.87, 13.303], [11.635, 12.535, 0.003], [4.351, 7.752, 7.395], [6.414, 9.796, 4.814], [9.048, 12.097, 9.955], [13.304, 1.896, 1.011], [9.259, 0.022, 11.536], [13.79, 1.501, 6.32], [2.92, 9.036, 1.381], [6.42, 8.421, 13.606], [10.544, 3.719, 11.175], [9.766, 7.966, 11.311], [11.743, 5.686, 5.074], [13.602, 8.781, 3.543], [5.402, 11.536, 8.211], [4.76, 6.177, 10.658], [3.657, 9.793, 11.329], [5.166, 3.801, 6.391], [10.21, 1.821, 4.441]], "Te": [[1.28, 0.426, 4.4], [12.859, 3.645, 2.873], [1.078, 0.775, 12.01], [1.094, 8.462, 13.47], [12.061, 6.904, 10.867], [11.26, 6.525, 1.035], [5.967, 10.171, 10.293], [1.753, 2.383, 7.883], [6.536, 1.659, 6.397], [1.043, 5.041, 7.972], [2.346, 8.372, 5.972], [5.099, 12.28, 0.273]]}}, "structure_relaxed_by_dft": {"cubic_cell_side_angstrom": 13.839, "positions_angstrom": {"Ge": [[0.148, 5.973, 0.422], [11.414, 0.494, 0.817], [2.794, 3.996, 12.948], [13.415, 12.586, 9.154], [5.17, 0.324, 3.205], [8.046, 4.528, 11.143], [5.797, 3.91, 4.178], [12.834, 9.557, 1.169], [9.651, 7.83, 6.227], [7.3, 10.525, 6.799], [8.646, 1.752, 2.72], [4.368, 9.922, 13.327], [5.379, 6.418, 12.982], [9.053, 1.765, 10.084], [9.975, 12.807, 7.854], [11.754, 7.333, 3.645], [6.252, 7.2, 5.668]], "Se": [[7.357, 13.624, 2.496], [10.756, 8.779, 0.544], [3.718, 5.564, 0.653], [8.187, 5.964, 6.276], [8.179, 6.584, 9.972], [11.815, 7.312, 6.863], [4.827, 13.575, 5.479], [1.791, 12.785, 11.493], [2.899, 1.822, 13.651], [12.558, 0.695, 10.132], [1.065, 4.999, 2.356], [1.803, 12.896, 8.251], [12.087, 11.979, 7.228], [8.055, 3.93, 3.382], [5.066, 6.179, 3.869], [4.005, 4.167, 10.911], [11.293, 13.341, 3.004], [8.587, 12.354, 5.938], [9.618, 2.026, 0.547], [4.476, 2.565, 2.713], [9.911, 1.341, 7.919], [13.653, 10.769, 10.7], [13.396, 11.788, 0.666], [1.577, 6.831, 6.538], [8.889, 9.277, 8.001], [1.733, 11.947, 6.123], [12.482, 9.049, 9.362], [0.517, 4.696, 12.312], [6.925, 2.789, 9.959], [9.731, 8.561, 3.954], [0.693, 13.469, 4.548], [3.721, 12.794, 1.874], [7.148, 4.842, 13.317], [11.499, 12.428, 13.216], [5.218, 7.328, 7.78], [6.536, 9.43, 4.818], [9.276, 11.829, 9.947], [13.536, 1.505, 0.568], [8.963, 13.643, 11.458], [13.65, 2.537, 6.861], [2.591, 9.403, 1.029], [6.231, 8.489, 13.776], [10.222, 3.511, 11.194], [9.452, 7.665, 11.633], [12.137, 5.471, 5.05], [13.582, 8.858, 3.314], [5.591, 11.466, 8.219], [4.143, 6.539, 10.933], [3.831, 9.607, 11.028], [5.539, 3.447, 6.468], [10.497, 1.36, 4.18]], "Te": [[1.471, 1.949, 4.999], [12.661, 3.784, 2.803], [0.76, 1.14, 11.897], [0.809, 8.395, 13.31], [11.899, 7.206, 10.956], [11.384, 6.116, 1.238], [6.242, 10.474, 10.471], [1.606, 3.26, 8.565], [6.75, 1.184, 6.346], [0.828, 5.848, 8.787], [3.15, 8.673, 7.236], [5.204, 12.343, 13.637]]}}, "run_times": ["a learned potential's quench at 0.5 K/ps in LAMMPS, 4 melts to a run, 4 runs (399 to 400 atoms): 3,945 to 5,637 s each on 4 vCPUs (AMD EPYC, Intel Xeon).", "a learned potential's quench of 6 small cells in LAMMPS (81 atoms): 280 s on 4 vCPUs (AMD EPYC).", "r²SCAN-D3 relaxation, 6 runs (80 to 82 atoms): 162 to 786 s each on 16 vCPUs (AMD EPYC, Intel Xeon).", "r²SCAN-D3 single point, 6 runs (80 to 82 atoms): 11 to 46 s each on 16 vCPUs (AMD EPYC, Intel Xeon).", "HSE06 single point, 6 runs (80 to 82 atoms): 34 to 54 s each on 16 vCPUs (AMD EPYC, Intel Xeon)."]}